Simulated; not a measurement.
{"material": "Pnma SrHfO₃(010) on I-4 ZnAl₂Te₄(100)", "family": "junctions of semiconductors and insulators", "design": {"substrate": "ZnAl2Te4", "film": "SrHfO3", "fit": 1}, "method": "One abrupt interface between two stoichiometric slabs in vacuum, at 0 K, with the film strained to the substrate. Indices are on the axes of each space group's standard setting. Each crystal was relaxed beforehand in r²SCAN+rVV10 in VASP. The learned potential PET-MAD ranked its faces and endings, and with D3 chose the arrangement, and but for magnetic metals and some other magnets set the film's thinning and inner displacements and each slab's far face, which DFT holds as they are. r²SCAN+rVV10 in our DFT code (PAW, 480 eV, dipole correction) relaxed up to 6 Å on each side of the interface, and the same atoms of each slab alone, for up to three pairs of endings. The values are those of the pair with the highest work of separation less the cost of its two cuts, which is the potential's less what the bare slabs gain in DFT. Band edges are those of the unstrained bulk crystals in HSE06, plus any spin–orbit shift from r²SCAN in VASP, lined up by the atoms' potentials in each slab's middle, and followed to the interface along any field there.", "check_against_measurements": {"summary": "The valence offsets were compared with published measurements on 103 pairs, whatever face was measured, and the conduction offsets on 40, many of them derived from measured gaps. They were 0.91 and 0.93 eV off (root mean square). Half of the valence offsets were within 0.38 eV, but 19 missed by over 1 eV, and the worst by 3.9 eV. Sorted afterwards, those with a face that is said to be made neutral by a partly filled plane, or with a warning of a field, did no better than predicting no change, and those with a gap of over 6 eV were about 1.2 eV off. The work and the dipole are unchecked. About a fifth of the library was added after this comparison: most of its magnets, ordered alloys and semimetals, every crystal of over 24 atoms, and those with Pr, Nd or a noble gas.", "properties": {"valence offset": {"bar": "missed, with a mean error in a change of 0.92 eV, against a bar of 0.35 and 1.76 for predicting no change", "least_change_taken_as_resolved": "0.95 eV"}, "conduction offset": {"bar": "missed, with a mean error in a change of 0.70 eV, against a bar of 0.35 and 1.42 for predicting no change", "least_change_taken_as_resolved": "0.95 eV"}}}, "known_limit": "Our DFT code often warns that a k-mesh, which is shifted off Γ, lacks the crystal's symmetry. For 107 bulk crystals with that warning, the HSE06 gaps were within 0.1 eV of VASP's. Its effect on the slabs is untested.", "warnings": ["Nothing tests how far the two crystals would react in time, or whether this interface could be grown. Other faces, endings or oxygen contents can give very different values."], "caution": "Some of these results are doubtful; see the notes after them.", "substrate": {"formula": "ZnAl2Te4", "space_group": "I-4", "lattice_lengths_A": [6.006, 6.006, 11.836], "face": "(100)", "cells_in_the_ending": 1, "outer_planes_before_relaxing": "Te₂, ZnAl₂ at 1.6 Å (the cut goes through a plane of Te₄, and leaves it partly filled, with Te₂)", "on_the_relaxed_bare_face": "each element's outermost atom lies at a depth of 0.0 Å for Te, 1.5 Å for Al and 2.0 Å for Zn", "hse06_gap_eV": 2.2, "r2scan_rvv10_gap_without_spin_orbit_coupling_eV": 2.06, "spin_orbit_coupling_included": true, "bare_ionisation_energy_eV": 6.1, "bare_electron_affinity_eV": 3.9}, "film": {"formula": "SrHfO3", "space_group": "Pnma", "lattice_lengths_A": [5.779, 8.146, 5.761], "face": "(010)", "cells_in_the_ending": 1, "outer_planes_before_relaxing": "Hf₂O₂, O₂ at 0.6 Å, Sr₂O₂ at 2.3 Å", "on_the_relaxed_bare_face": "each element's outermost atom lies at a depth of 0.0 Å for O, 0.2 Å for Hf and 2.0 Å for Sr", "note": "The lattice lengths are the unstrained crystal's, and the bare levels the strained film's.", "hse06_gap_eV": 5.74, "r2scan_rvv10_gap_without_spin_orbit_coupling_eV": 4.77, "spin_orbit_coupling_included": true, "bare_ionisation_energy_eV": 6.82, "bare_electron_affinity_eV": 1.08}, "fit": "2 cells of SrHfO₃(010) on 1 of ZnAl₂Te₄(100), with [100] along [010], in 71.1 Å² and 142 atoms; the film is strained by +3.9% and +2.7% in the plane and −1.6% along its normal", "values": {"valence_offset_eV": -0.69, "conduction_offset_eV": 2.86, "work_of_separation_J_per_m2": 0.27, "shortest_distance_across_A": 2.82, "interface_dipole_eV": 0.04, "alignment": "straddling (type I), with the lower conduction edge in ZnAl₂Te₄ and the higher valence edge in ZnAl₂Te₄"}, "standard_errors": {"valence_offset_eV": 0.3, "conduction_offset_eV": 0.3, "interface_dipole_eV": 0.31, "shortest_distance_across_A": 0.11}, "definitions": {"valence_offset_eV": "The film's valence edge less the substrate's.", "conduction_offset_eV": "The film's conduction edge less the substrate's.", "work_of_separation_J_per_m2": "The energy to part the interface into two relaxed slabs, with the film still strained.", "shortest_distance_across_A": "The shortest distance between an atom of the substrate and one of the film.", "interface_dipole_eV": "How far joining raises the film's levels against the substrate's, from where a common vacuum level puts them.", "standard_errors": "Rough allowances for tied endings, a field in a slab, charge in r²SCAN's bands or a semimetal's gap on the k-mesh. They aren't statistical, and leave out the method's own error."}, "search": ["the learned potential PET-MAD, with D3's dispersion, relaxed 64 placings of 2 pairs of endings, and has a work of separation of 0.35 J/m² for this one", "ZnAl₂Te₄ ends, before relaxing and in one cell of its face, in Te₂, ZnAl₂ at 1.6 Å (the cut goes through a plane of Te₄, and leaves it partly filled, with Te₂)", "SrHfO₃ ends, before relaxing and in one cell of its face, in Hf₂O₂, O₂ at 0.6 Å, Sr₂O₂ at 2.3 Å"], "other_endings": ["in the same DFT with SrHfO₃ ending in Sr₂O₂, Hf₂O₂ at 1.9 Å, O₂ at 2.3 Å, which ranks 0.00 J/m² behind: valence offset −0.08 eV, conduction offset +3.46 eV, dipole −0.58 eV and work of separation 0.27 J/m², with a bare ionisation energy of 5.61 eV for SrHfO₃ and O–Te nearest across (its joined cell's furthest atom, of Al, moved 0.76 Å)", "another pair of endings ties with the first, in this ranking or in the potential's alone, so its values could have come first"], "bonding": "shortest distance across 2.82 Å (O–Te, the film's atom first); contacts within 1.17 times their covalent radii and 0.7 Å of both atoms' shortest: Hf–Te 4.2 per nm² at 3.37–3.53 Å", "structure": {"cell_A": [[6.006, 0.0, 0.0], [0.0, 11.836, 0.0], [0.0, 0.0, 53.76]], "symbols": "Te Te Zn Al Al Te Te Te Te Zn Al Al Te Te Te Te Zn Al Al Te Te Te Te Zn Al Al Te Te Te Te Zn Al Al Te Te Te Te Zn Al Al Te Te Sr Sr O O O O Hf Hf O O Sr Sr O O O O Hf Hf O O Sr Sr O O O O Hf Hf O O Sr Sr O O O O Hf Hf O O Sr Sr O O O O Hf Hf O O Sr Sr O O O O Hf Hf O O Sr Sr O O O O Hf Hf O O Sr Sr O O O O Hf Hf O O Sr Sr O O O O Hf Hf O O Sr Sr O O O O Hf Hf O O", "substrate_atoms": 42, "positions_from_the_learned_potential_A": [[4.56, 7.34, 7.34], [1.44, 10.41, 7.42], [3.4, 6.43, 9.36], [2.59, 11.36, 9.43], [5.97, 8.82, 8.84], [1.43, 1.6, 10.44], [4.59, 4.35, 10.47], [4.51, 10.21, 10.66], [1.48, 7.56, 10.67], [6.0, 0.03, 12.08], [0.01, 5.9, 12.07], [3.02, 2.97, 12.07], [4.44, 7.49, 13.48], [1.59, 10.27, 13.5], [1.41, 4.35, 13.64], [4.57, 1.57, 13.66], [3.0, 5.92, 15.07], [3.0, 0.0, 15.07], [0.0, 8.88, 15.07], [1.43, 1.57, 16.48], [4.59, 4.35, 16.5], [4.42, 10.27, 16.64], [1.57, 7.49, 16.66], [0.0, 0.0, 18.07], [0.0, 5.92, 18.07], [3.0, 2.96, 18.07], [4.44, 7.49, 19.49], [1.59, 10.27, 19.51], [1.41, 4.35, 19.64], [4.57, 1.57, 19.66], [2.98, 5.96, 21.03], [3.01, 11.81, 21.05], [6.0, 8.89, 21.06], [1.54, 1.61, 22.5], [4.47, 4.3, 22.48], [4.4, 10.24, 22.67], [1.59, 7.55, 22.71], [5.64, 0.43, 23.76], [0.41, 5.46, 23.62], [3.05, 2.9, 24.28], [1.45, 4.42, 25.67], [4.43, 1.35, 25.79], [3.11, 8.88, 46.23], [0.11, 5.61, 46.23], [5.6, 9.16, 46.42], [2.6, 11.24, 46.42], [4.53, 7.03, 44.74], [1.53, 7.45, 44.74], [2.87, 5.78, 44.49], [5.87, 8.7, 44.49], [1.11, 10.39, 44.17], [4.11, 10.02, 44.16], [2.65, 8.74, 42.41], [5.65, 11.66, 42.41], [5.93, 8.29, 42.43], [2.91, 6.2, 42.43], [4.16, 10.05, 40.73], [1.15, 10.35, 40.71], [5.81, 8.72, 40.44], [2.81, 5.76, 40.44], [1.46, 7.39, 40.14], [4.47, 7.09, 40.16], [2.97, 8.7, 38.43], [5.97, 5.78, 38.43], [5.69, 9.15, 38.43], [2.73, 11.25, 38.43], [4.47, 7.09, 36.7], [1.46, 7.39, 36.72], [2.81, 5.76, 36.43], [5.81, 8.72, 36.43], [1.15, 10.35, 36.15], [4.16, 10.05, 36.13], [2.65, 8.74, 34.43], [5.66, 11.66, 34.42], [5.94, 8.28, 34.43], [2.89, 6.19, 34.42], [4.19, 10.05, 32.69], [1.19, 10.33, 32.76], [5.79, 8.7, 32.44], [2.79, 5.78, 32.43], [1.5, 7.39, 32.16], [4.51, 7.08, 32.2], [2.79, 8.69, 30.21], [5.78, 5.76, 30.23], [5.88, 9.06, 30.42], [2.68, 11.28, 30.41], [4.32, 7.25, 28.62], [1.31, 7.22, 28.66], [2.83, 5.72, 28.49], [5.82, 8.79, 28.51], [1.31, 10.18, 28.26], [4.32, 10.21, 28.4], [3.11, 2.96, 46.23], [0.11, 11.53, 46.23], [5.6, 3.24, 46.42], [2.6, 5.33, 46.42], [4.53, 1.12, 44.74], [1.53, 1.53, 44.74], [2.87, 11.7, 44.49], [5.87, 2.78, 44.49], [1.11, 4.47, 44.17], [4.11, 4.1, 44.16], [2.65, 2.83, 42.41], [5.65, 5.74, 42.41], [5.93, 2.37, 42.43], [2.91, 0.28, 42.43], [4.16, 4.13, 40.73], [1.15, 4.44, 40.71], [5.81, 2.8, 40.44], [2.81, 11.68, 40.44], [1.46, 1.47, 40.14], [4.47, 1.17, 40.16], [2.97, 2.78, 38.43], [5.97, 11.7, 38.43], [5.69, 3.24, 38.43], [2.73, 5.34, 38.43], [4.47, 1.17, 36.7], [1.46, 1.47, 36.72], [2.81, 11.68, 36.43], [5.81, 2.8, 36.43], [1.15, 4.44, 36.15], [4.16, 4.13, 36.13], [2.65, 2.82, 34.43], [5.66, 5.74, 34.42], [5.94, 2.37, 34.43], [2.89, 0.27, 34.42], [4.19, 4.14, 32.77], [1.2, 4.41, 32.65], [5.76, 2.78, 32.42], [2.76, 11.69, 32.43], [1.46, 1.47, 32.14], [4.47, 1.14, 32.2], [2.81, 2.81, 30.25], [5.83, 11.72, 30.27], [5.65, 3.12, 30.42], [2.99, 5.47, 30.42], [4.27, 1.3, 28.84], [1.28, 1.32, 28.66], [2.79, 11.64, 28.49], [5.78, 2.83, 28.48], [1.31, 4.26, 28.61], [4.31, 4.28, 28.28]], "relaxed_positions_A": [[4.56, 7.34, 7.34], [1.44, 10.41, 7.42], [3.4, 6.43, 9.36], [2.59, 11.36, 9.43], [5.97, 8.82, 8.84], [1.43, 1.6, 10.44], [4.59, 4.35, 10.47], [4.51, 10.21, 10.66], [1.48, 7.56, 10.67], [6.0, 0.03, 12.08], [0.01, 5.9, 12.07], [3.02, 2.97, 12.07], [4.44, 7.49, 13.48], [1.59, 10.27, 13.5], [1.41, 4.35, 13.64], [4.57, 1.57, 13.66], [3.0, 5.92, 15.07], [3.0, 0.0, 15.07], [0.0, 8.88, 15.07], [1.43, 1.57, 16.48], [4.59, 4.35, 16.5], [4.42, 10.27, 16.64], [1.57, 7.49, 16.66], [0.0, 0.0, 18.07], [0.0, 5.92, 18.07], [3.0, 2.96, 18.07], [4.44, 7.49, 19.49], [1.59, 10.27, 19.51], [1.41, 4.35, 19.64], [4.57, 1.57, 19.66], [2.99, 5.97, 21.06], [3.0, 11.81, 21.08], [6.0, 8.89, 21.08], [1.54, 1.62, 22.5], [4.46, 4.3, 22.49], [4.41, 10.24, 22.68], [1.58, 7.53, 22.71], [5.62, 0.48, 23.77], [0.46, 5.38, 23.63], [3.05, 2.91, 24.32], [1.45, 4.42, 25.74], [4.43, 1.35, 25.82], [3.1, 8.88, 46.24], [0.1, 5.62, 46.23], [5.6, 9.17, 46.43], [2.6, 11.25, 46.43], [4.53, 7.04, 44.74], [1.52, 7.46, 44.75], [2.87, 5.79, 44.49], [5.87, 8.71, 44.49], [1.11, 10.39, 44.17], [4.11, 10.02, 44.17], [2.65, 8.75, 42.42], [5.65, 11.67, 42.41], [5.92, 8.3, 42.44], [2.9, 6.21, 42.44], [4.15, 10.05, 40.74], [1.15, 10.36, 40.72], [5.81, 8.73, 40.44], [2.81, 5.77, 40.44], [1.46, 7.4, 40.15], [4.47, 7.09, 40.17], [2.97, 8.71, 38.44], [5.97, 5.79, 38.44], [5.68, 9.16, 38.44], [2.73, 11.26, 38.44], [4.46, 7.09, 36.71], [1.46, 7.4, 36.73], [2.81, 5.77, 36.43], [5.81, 8.73, 36.44], [1.15, 10.36, 36.16], [4.15, 10.05, 36.14], [2.65, 8.75, 34.43], [5.65, 11.66, 34.43], [5.94, 8.29, 34.43], [2.89, 6.19, 34.43], [4.21, 10.1, 32.69], [1.2, 10.31, 32.77], [5.79, 8.71, 32.45], [2.79, 5.78, 32.45], [1.43, 7.34, 32.13], [4.44, 7.15, 32.18], [2.82, 8.68, 30.29], [5.82, 5.79, 30.28], [5.9, 9.1, 30.42], [2.67, 11.27, 30.42], [4.34, 7.25, 28.66], [1.34, 7.24, 28.68], [2.86, 5.74, 28.52], [5.84, 8.8, 28.52], [1.31, 10.19, 28.21], [4.32, 10.21, 28.38], [3.1, 2.97, 46.24], [0.1, 11.54, 46.23], [5.6, 3.25, 46.43], [2.6, 5.33, 46.43], [4.53, 1.12, 44.74], [1.52, 1.54, 44.75], [2.87, 11.71, 44.49], [5.87, 2.79, 44.49], [1.11, 4.48, 44.17], [4.11, 4.11, 44.17], [2.65, 2.83, 42.42], [5.65, 5.75, 42.41], [5.92, 2.38, 42.44], [2.9, 0.29, 42.44], [4.15, 4.14, 40.74], [1.15, 4.44, 40.72], [5.81, 2.81, 40.44], [2.81, 11.69, 40.44], [1.46, 1.48, 40.15], [4.47, 1.18, 40.17], [2.97, 2.79, 38.44], [5.97, 11.71, 38.44], [5.68, 3.24, 38.44], [2.73, 5.34, 38.44], [4.46, 1.18, 36.71], [1.46, 1.48, 36.73], [2.81, 11.69, 36.43], [5.81, 2.81, 36.44], [1.15, 4.44, 36.16], [4.15, 4.14, 36.14], [2.65, 2.83, 34.43], [5.65, 5.75, 34.43], [5.94, 2.38, 34.43], [2.89, 0.28, 34.43], [4.21, 4.18, 32.78], [1.22, 4.39, 32.65], [5.76, 2.79, 32.44], [2.76, 11.69, 32.44], [1.4, 1.43, 32.13], [4.41, 1.2, 32.17], [2.8, 2.79, 30.29], [5.83, 11.73, 30.31], [5.66, 3.17, 30.43], [2.99, 5.43, 30.42], [4.27, 1.31, 28.83], [1.28, 1.33, 28.67], [2.79, 11.62, 28.52], [5.77, 2.84, 28.52], [1.32, 4.27, 28.55], [4.31, 4.28, 28.21]], "largest_force_eV_per_A": 0.056}, "notes_on_the_results": {"warnings": ["ZnAl₂Te₄'s bare levels, and so the dipole, are those of its partly filled plane, and may be far from a real surface's. So may the line-up, where the crystals hardly bond.", "In the slab of SrHfO₃, the elements' potentials have shifted from the bulk's by amounts that differ by 0.35 eV, and their mean places its edges."]}, "run_times": ["structure search with the learned potential PET-MAD and D3 (142 atoms): 322 s on 16 vCPUs (AMD EPYC).", "r²SCAN+rVV10 potentials and edges of a bulk crystal in our DFT code, 2 runs (7 to 20 atoms): 11 to 13 s each on 16 vCPUs (AMD EPYC, Intel Xeon).", "HSE06 band edges of a bulk crystal in our DFT code (7 atoms): 9 s on 16 vCPUs (AMD EPYC).", "HSE06 band edges of a bulk crystal in our DFT code (20 atoms): 32 s on 60 vCPUs (AMD EPYC).", "r²SCAN+rVV10 relaxation of a slab in our DFT code, 5 runs (42 to 142 atoms): 51 to 2,203 s each on 16 vCPUs (Intel Xeon).", "r²SCAN+rVV10 single point of a slab in our DFT code, 5 runs (42 to 142 atoms): 54 to 405 s each on 16 vCPUs (Intel Xeon)."]}